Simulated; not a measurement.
{"material": "R-3c AlF₃(01-12) on I4/mmm Sr₄As₂O(001)", "family": "junctions of semiconductors and insulators", "design": {"substrate": "Sr4As2O", "film": "AlF3", "fit": 1}, "method": "One abrupt interface between two stoichiometric slabs in vacuum, at 0 K, with the film strained to the substrate. Indices are on the axes of each space group's standard setting. Each crystal was relaxed beforehand in r²SCAN+rVV10 in VASP. The learned potential PET-MAD ranked its faces and endings, and with D3 chose the arrangement, and but for magnetic metals and some other magnets set the film's thinning and inner displacements and each slab's far face, which DFT holds as they are. r²SCAN+rVV10 in our DFT code (PAW, 480 eV, dipole correction) relaxed up to 6 Å on each side of the interface, and the same atoms of each slab alone, for up to three pairs of endings. The values are those of the pair with the highest work of separation less the cost of its two cuts, which is the potential's less what the bare slabs gain in DFT. Band edges are those of the unstrained bulk crystals in HSE06, plus any spin–orbit shift from r²SCAN in VASP, lined up by the atoms' potentials in each slab's middle, and followed to the interface along any field there.", "check_against_measurements": {"summary": "The valence offsets were compared with published measurements on 103 pairs, whatever face was measured, and the conduction offsets on 40, many of them derived from measured gaps. They were 0.91 and 0.93 eV off (root mean square). Half of the valence offsets were within 0.38 eV, but 19 missed by over 1 eV, and the worst by 3.9 eV. Sorted afterwards, those with a face that is said to be made neutral by a partly filled plane, or with a warning of a field, did no better than predicting no change, and those with a gap of over 6 eV were about 1.2 eV off. The work and the dipole are unchecked. About a fifth of the library was added after this comparison: most of its magnets, ordered alloys and semimetals, every crystal of over 24 atoms, and those with Pr, Nd or a noble gas.", "properties": {"valence offset": {"bar": "missed, with a mean error in a change of 0.92 eV, against a bar of 0.35 and 1.76 for predicting no change", "least_change_taken_as_resolved": "0.95 eV"}, "conduction offset": {"bar": "missed, with a mean error in a change of 0.70 eV, against a bar of 0.35 and 1.42 for predicting no change", "least_change_taken_as_resolved": "0.95 eV"}}}, "known_limit": "Our DFT code often warns that a k-mesh, which is shifted off Γ, lacks the crystal's symmetry. For 107 bulk crystals with that warning, the HSE06 gaps were within 0.1 eV of VASP's. Its effect on the slabs is untested.", "warnings": ["Nothing tests how far the two crystals would react in time, or whether this interface could be grown. Other faces, endings or oxygen contents can give very different values."], "caution": "Some of these results are doubtful; see the notes after them.", "substrate": {"formula": "Sr4As2O", "space_group": "I4/mmm", "lattice_lengths_A": [4.839, 4.839, 16.302], "face": "(001)", "cells_in_the_ending": 1, "outer_planes_before_relaxing": "Sr, As at 0.6 Å, Sr₂O at 2.8 Å", "on_the_relaxed_bare_face": "each element's outermost atom lies at a depth of 0.0 Å for Sr, 0.5 Å for As and 2.6 Å for O", "hse06_gap_eV": 1.75, "r2scan_rvv10_gap_without_spin_orbit_coupling_eV": 1.52, "spin_orbit_coupling_included": true, "bare_ionisation_energy_eV": 3.72, "bare_electron_affinity_eV": 1.97}, "film": {"formula": "AlF3", "space_group": "R-3c", "lattice_lengths_A": [4.795, 4.795, 12.48], "face": "(01-12)", "cells_in_the_ending": 1, "outer_planes_before_relaxing": "F, F₂ at 1.4 Å, Al₂ at 1.7 Å, F₂ at 2.1 Å (the cut goes through a plane of F₂, and leaves it partly filled, with F)", "on_the_relaxed_bare_face": "each element's outermost atom lies at a depth of 0.0 Å for F and 1.6 Å for Al", "note": "The lattice lengths are the unstrained crystal's, and the bare levels the strained film's.", "hse06_gap_eV": 10.75, "r2scan_rvv10_gap_without_spin_orbit_coupling_eV": 9.22, "spin_orbit_coupling_included": false, "bare_ionisation_energy_eV": 13.58, "bare_electron_affinity_eV": 2.83}, "fit": "1 cell of AlF₃(01-12) on 1 of Sr₄As₂O(001), with [01-1-1] along [010], in 23.4 Å² and 69 atoms; the film is strained by +0.9% and −3.2% in the plane and +0.1% along its normal", "values": {"valence_offset_eV": -9.2, "conduction_offset_eV": -0.2, "work_of_separation_J_per_m2": 0.63, "shortest_distance_across_A": 2.41, "interface_dipole_eV": 0.67, "alignment": "staggered (type II), with the lower conduction edge in AlF₃ and the higher valence edge in Sr₄As₂O"}, "standard_errors": {}, "definitions": {"valence_offset_eV": "The film's valence edge less the substrate's.", "conduction_offset_eV": "The film's conduction edge less the substrate's.", "work_of_separation_J_per_m2": "The energy to part the interface into two relaxed slabs, with the film still strained.", "shortest_distance_across_A": "The shortest distance between an atom of the substrate and one of the film.", "interface_dipole_eV": "How far joining raises the film's levels against the substrate's, from where a common vacuum level puts them."}, "search": ["the learned potential PET-MAD, with D3's dispersion, relaxed 32 placings, and has a work of separation of 0.97 J/m² for this one", "Sr₄As₂O ends, before relaxing and in one cell of its face, in Sr, As at 0.6 Å, Sr₂O at 2.8 Å", "AlF₃ ends, before relaxing and in one cell of its face, in F, F₂ at 1.4 Å, Al₂ at 1.7 Å, F₂ at 2.1 Å (the cut goes through a plane of F₂, and leaves it partly filled, with F)"], "other_endings": [], "bonding": "shortest distance across 2.41 Å (F–Sr, the film's atom first); contacts within 1.17 times their covalent radii and 0.7 Å of both atoms' shortest: F–Sr 4.3 per nm² at 2.41 Å", "structure": {"cell_A": [[4.839, 0.0, 0.0], [0.0, 4.839, 0.0], [0.0, 0.0, 60.48]], "symbols": "Sr As Sr Sr O As Sr Sr As Sr Sr O As Sr Sr As Sr Sr O As Sr F F F Al Al F F F F F F Al Al F F F F F F Al Al F F F F F F Al Al F F F F F F Al Al F F F F F F Al Al F F F", "substrate_atoms": 21, "positions_from_the_learned_potential_A": [[0.0, 0.01, 7.61], [2.42, 2.41, 8.14], [2.42, 4.84, 10.34], [4.84, 2.42, 10.34], [4.84, 4.84, 10.21], [2.42, 2.42, 12.59], [4.84, 4.84, 13.2], [2.42, 2.42, 15.71], [0.0, 0.0, 16.32], [0.0, 2.42, 18.53], [2.42, 0.0, 18.53], [2.42, 2.42, 18.53], [0.0, 0.0, 20.75], [2.42, 2.42, 21.36], [0.0, 0.0, 23.86], [2.42, 2.42, 24.47], [2.42, 4.84, 26.7], [4.84, 2.42, 26.7], [0.0, 4.84, 26.56], [2.42, 2.42, 28.93], [4.84, 4.84, 29.58], [3.73, 3.26, 52.87], [4.55, 1.22, 51.48], [2.1, 1.71, 51.53], [3.57, 2.76, 51.29], [1.13, 0.37, 50.92], [2.56, 4.21, 50.83], [0.21, 3.72, 50.76], [1.05, 0.9, 49.28], [3.45, 2.33, 49.42], [1.86, 3.73, 47.98], [4.29, 4.28, 47.99], [0.92, 0.37, 47.58], [3.35, 2.78, 47.66], [4.82, 1.86, 47.26], [2.4, 1.31, 47.25], [3.26, 3.28, 45.88], [0.82, 4.72, 45.88], [4.09, 1.31, 44.5], [1.67, 1.86, 44.51], [3.15, 2.79, 44.15], [0.73, 0.37, 44.15], [2.21, 4.28, 43.8], [4.63, 3.73, 43.79], [0.65, 0.86, 42.42], [3.05, 2.3, 42.42], [1.48, 3.73, 41.04], [3.9, 4.28, 41.05], [0.54, 0.37, 40.69], [2.96, 2.79, 40.69], [4.44, 1.86, 40.34], [2.02, 1.31, 40.33], [2.88, 3.28, 38.96], [0.44, 4.72, 38.96], [3.67, 1.27, 37.57], [1.25, 1.84, 37.56], [2.74, 2.78, 37.3], [0.32, 0.34, 37.24], [1.79, 4.24, 36.82], [4.2, 3.71, 36.83], [0.21, 0.84, 35.41], [2.64, 2.21, 35.56], [1.09, 3.76, 34.01], [3.43, 4.27, 34.03], [0.09, 0.41, 33.66], [2.52, 2.76, 33.95], [3.93, 1.92, 33.31], [1.55, 1.44, 33.3], [4.83, 4.77, 32.0]], "relaxed_positions_A": [[0.0, 0.01, 7.61], [2.42, 2.41, 8.14], [2.42, 4.84, 10.34], [4.84, 2.42, 10.34], [4.84, 4.84, 10.21], [2.42, 2.42, 12.59], [4.84, 4.84, 13.2], [2.42, 2.42, 15.71], [0.0, 0.0, 16.32], [0.0, 2.42, 18.53], [2.42, 0.0, 18.53], [2.42, 2.42, 18.53], [0.0, 0.0, 20.75], [2.42, 2.42, 21.36], [0.0, 0.0, 23.86], [2.42, 2.42, 24.47], [2.42, 4.85, 26.72], [4.84, 2.43, 26.72], [-0.0, 4.85, 26.74], [2.42, 2.44, 28.97], [4.84, 4.84, 29.47], [3.71, 3.25, 52.74], [4.53, 1.21, 51.35], [2.08, 1.7, 51.4], [3.56, 2.75, 51.16], [1.11, 0.37, 50.79], [2.54, 4.21, 50.7], [0.2, 3.71, 50.63], [1.03, 0.9, 49.15], [3.43, 2.32, 49.29], [1.85, 3.72, 47.85], [4.27, 4.27, 47.86], [0.91, 0.36, 47.45], [3.33, 2.78, 47.53], [4.8, 1.85, 47.13], [2.38, 1.3, 47.12], [3.24, 3.27, 45.75], [0.8, 4.71, 45.75], [4.08, 1.3, 44.37], [1.66, 1.85, 44.38], [3.13, 2.78, 44.02], [0.71, 0.36, 44.02], [2.19, 4.27, 43.67], [4.61, 3.72, 43.66], [0.63, 0.85, 42.29], [3.03, 2.3, 42.29], [1.46, 3.72, 40.91], [3.88, 4.27, 40.92], [0.52, 0.36, 40.56], [2.94, 2.78, 40.56], [4.42, 1.85, 40.21], [2.0, 1.3, 40.2], [2.86, 3.27, 38.83], [0.42, 4.71, 38.83], [3.68, 1.28, 37.46], [1.25, 1.84, 37.46], [2.73, 2.77, 37.13], [0.31, 0.35, 37.07], [1.79, 4.26, 36.74], [4.21, 3.7, 36.74], [0.2, 0.8, 35.32], [2.62, 2.27, 35.41], [1.09, 3.74, 33.91], [3.44, 4.26, 33.93], [0.1, 0.38, 33.51], [2.53, 2.76, 33.73], [3.97, 1.9, 33.26], [1.58, 1.37, 33.24], [4.82, 4.74, 31.88]], "largest_force_eV_per_A": 0.037}, "notes_on_the_results": {"warnings": ["AlF₃'s bare levels, and so the dipole, are those of its partly filled plane, and may be far from a real surface's. So may the line-up, where the crystals hardly bond."]}, "run_times": ["structure search with the learned potential PET-MAD and D3 (69 atoms): 232 s on 16 vCPUs (AMD EPYC).", "r²SCAN+rVV10 potentials and edges of a bulk crystal in our DFT code, 2 runs (7 to 8 atoms): 9 s each on 16 vCPUs (AMD EPYC, Intel Xeon).", "HSE06 band edges of a bulk crystal in our DFT code, 2 runs (7 to 8 atoms): 8 to 10 s each on 16 vCPUs (AMD EPYC, Intel Xeon).", "r²SCAN+rVV10 relaxation of a slab in our DFT code, 3 runs (21 to 69 atoms): 24 to 322 s each on 16 vCPUs (AMD EPYC, Intel Xeon).", "r²SCAN+rVV10 single point of a slab in our DFT code, 3 runs (21 to 69 atoms): 29 to 167 s each on 16 vCPUs (AMD EPYC, Intel Xeon)."]}